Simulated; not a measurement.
{"material": "P6₃/mmc WS₂(0001) on R-3c AlF₃(0001)", "family": "junctions of semiconductors and insulators", "design": {"substrate": "AlF3", "film": "WS2", "fit": 1}, "method": "One abrupt interface between two stoichiometric slabs in vacuum, at 0 K, with the film strained to the substrate. Indices are on the axes of each space group's standard setting. Each crystal was relaxed beforehand in r²SCAN+rVV10 in VASP. The learned potential PET-MAD ranked its faces and endings, and with D3 chose the arrangement, and but for magnetic metals and some other magnets set the film's thinning and inner displacements and each slab's far face, which DFT holds as they are. r²SCAN+rVV10 in our DFT code (PAW, 480 eV, dipole correction) relaxed up to 6 Å on each side of the interface, and the same atoms of each slab alone, for up to three pairs of endings. The values are those of the pair with the highest work of separation less the cost of its two cuts, which is the potential's less what the bare slabs gain in DFT. Band edges are those of the unstrained bulk crystals in HSE06, plus any spin–orbit shift from r²SCAN in VASP, lined up by the atoms' potentials in each slab's middle, and followed to the interface along any field there.", "check_against_measurements": {"summary": "The valence offsets were compared with published measurements on 103 pairs, whatever face was measured, and the conduction offsets on 40, many of them derived from measured gaps. They were 0.91 and 0.93 eV off (root mean square). Half of the valence offsets were within 0.38 eV, but 19 missed by over 1 eV, and the worst by 3.9 eV. Sorted afterwards, those with a face that is said to be made neutral by a partly filled plane, or with a warning of a field, did no better than predicting no change, and those with a gap of over 6 eV were about 1.2 eV off. The work and the dipole are unchecked. About a fifth of the library was added after this comparison: most of its magnets, ordered alloys and semimetals, every crystal of over 24 atoms, and those with Pr, Nd or a noble gas.", "properties": {"valence offset": {"bar": "missed, with a mean error in a change of 0.92 eV, against a bar of 0.35 and 1.76 for predicting no change", "least_change_taken_as_resolved": "0.95 eV"}, "conduction offset": {"bar": "missed, with a mean error in a change of 0.70 eV, against a bar of 0.35 and 1.42 for predicting no change", "least_change_taken_as_resolved": "0.95 eV"}}}, "known_limit": "Our DFT code often warns that a k-mesh, which is shifted off Γ, lacks the crystal's symmetry. For 107 bulk crystals with that warning, the HSE06 gaps were within 0.1 eV of VASP's. Its effect on the slabs is untested.", "warnings": ["Nothing tests how far the two crystals would react in time, or whether this interface could be grown. Other faces, endings or oxygen contents can give very different values."], "caution": "Some of these results are doubtful; see the notes after them.", "substrate": {"formula": "AlF3", "space_group": "R-3c", "lattice_lengths_A": [4.795, 4.795, 12.48], "face": "(0001)", "cells_in_the_ending": 2, "outer_planes_before_relaxing": "F₃, Al₂ at 1.0 Å, F₆ at 2.1 Å", "on_the_relaxed_bare_face": "each element's outermost atom lies at a depth of 0.0 Å for F and 1.4 Å for Al", "hse06_gap_eV": 10.75, "r2scan_rvv10_gap_without_spin_orbit_coupling_eV": 9.22, "spin_orbit_coupling_included": false, "bare_ionisation_energy_eV": 14.48, "bare_electron_affinity_eV": 3.73}, "film": {"formula": "WS2", "space_group": "P6_3/mmc", "lattice_lengths_A": [3.167, 3.167, 12.419], "face": "(0001)", "cells_in_the_ending": 1, "outer_planes_before_relaxing": "S, W at 1.6 Å", "on_the_relaxed_bare_face": "each element's outermost atom lies at a depth of 0.0 Å for S and 1.6 Å for W", "note": "The lattice lengths are the unstrained crystal's, and the bare levels the strained film's.", "hse06_gap_eV": 1.5, "r2scan_rvv10_gap_without_spin_orbit_coupling_eV": 1.11, "spin_orbit_coupling_included": true, "bare_ionisation_energy_eV": 5.5, "bare_electron_affinity_eV": 4.0}, "fit": "9 cells of WS₂(0001) on 4 of AlF₃(0001), with [1-210] along [1-210], in 79.7 Å² and 252 atoms; the film is strained by +0.9% and +0.9% in the plane and +0.1% along its normal", "values": {"valence_offset_eV": 8.96, "conduction_offset_eV": -0.28, "work_of_separation_J_per_m2": 0.18, "shortest_distance_across_A": 3.0, "interface_dipole_eV": -0.01, "alignment": "straddling (type I), with the lower conduction edge in WS₂ and the higher valence edge in WS₂"}, "standard_errors": {}, "definitions": {"valence_offset_eV": "The film's valence edge less the substrate's.", "conduction_offset_eV": "The film's conduction edge less the substrate's.", "work_of_separation_J_per_m2": "The energy to part the interface into two relaxed slabs, with the film still strained.", "shortest_distance_across_A": "The shortest distance between an atom of the substrate and one of the film.", "interface_dipole_eV": "How far joining raises the film's levels against the substrate's, from where a common vacuum level puts them."}, "search": ["the learned potential PET-MAD, with D3's dispersion, relaxed 32 placings of 2 pairs of endings, and has a work of separation of 0.24 J/m² for this one", "AlF₃(0001) is made neutral by a partly filled outer plane, and ends, before relaxing and in 2 cells of its face, in F₃, Al₂ at 1.0 Å, F₆ at 2.1 Å", "WS₂ ends, before relaxing and in one cell of its face, in S, W at 1.6 Å"], "other_endings": ["in the same DFT with AlF₃ ending in F, Al at 1.0 Å, F₅ at 2.1 Å, which ranks 0.02 J/m² behind: valence offset +7.90 eV, conduction offset −1.34 eV, dipole −0.02 eV and work of separation 0.10 J/m², with a bare ionisation energy of 13.42 eV for AlF₃ and S–F nearest across (its joined cell's furthest atom, of F, moved 1.51 Å; less sure, for a rearranged joined cell and a rearranged bare slab)"], "bonding": "shortest distance across 3.00 Å (S–F, the film's atom first); contacts within 1.17 times their covalent radii and 0.7 Å of both atoms' shortest: none", "structure": {"cell_A": [[-9.59, 0.0, 0.0], [4.795, -8.305, 0.0], [0.0, 0.0, 57.6]], "symbols": "F F F Al Al F F F F F F Al Al F F F F F F Al Al F F F F F F Al Al F F F F F F Al Al F F F F F F Al Al F F F F F F Al Al F F F F F F Al Al F F F F F F Al Al F F F F F F Al Al F F F F F F Al Al F F F F F F Al Al F F F F F F Al Al F F F F F F Al Al F F F F F F Al Al F F F F F F Al Al F F F F F F Al Al F F F F F F Al Al F F F S W S S W S S W S S W S S W S S W S S W S S W S S W S S W S S W S S W S S W S S W S S W S S W S S W S S W S S W S S W S S W S S W S S W S S W S S W S S W S S W S S W S S W S S W S S W S S W S S W S S W S S W S S W S", "substrate_atoms": 144, "positions_from_the_learned_potential_A": [[-4.76, -2.75, 6.9], [-1.06, -4.08, 7.5], [0.32, -1.86, 7.11], [-4.78, -2.74, 8.51], [-0.17, -2.9, 8.29], [-1.51, -2.47, 9.4], [0.56, -4.13, 9.43], [-1.46, -5.79, 9.46], [-3.9, -6.66, 9.32], [-4.33, -4.22, 9.31], [0.88, -1.7, 9.49], [-2.36, -1.34, 10.47], [-4.87, -5.57, 10.44], [-0.95, -4.41, 11.51], [-2.9, -2.76, 11.48], [-0.93, -1.12, 11.52], [-5.74, -4.39, 11.49], [-5.27, -6.93, 11.52], [-3.38, -5.26, 11.45], [-2.41, -4.15, 12.53], [-9.58, -0.0, 12.56], [0.96, -3.88, 13.59], [0.48, -1.38, 13.59], [-1.44, -3.04, 13.59], [-3.84, -3.88, 13.59], [-1.91, -5.54, 13.59], [-3.84, -7.19, 13.59], [0.0, -2.77, 14.63], [-4.8, -2.77, 14.63], [-0.96, -1.66, 15.67], [-0.48, -4.15, 15.67], [1.44, -2.5, 15.67], [-3.35, -5.81, 15.67], [-5.28, -4.15, 15.67], [-3.35, -2.5, 15.67], [-2.4, -1.38, 16.71], [-4.8, -5.54, 16.71], [-6.24, -5.26, 17.75], [-4.31, -6.92, 17.75], [0.96, -4.43, 17.75], [-1.44, -5.26, 17.75], [-1.91, -2.77, 17.75], [-3.84, -4.43, 17.75], [0.0, -0.0, 18.79], [-2.4, -4.15, 18.79], [1.44, -3.04, 19.83], [-0.48, -1.38, 19.83], [-5.75, -3.88, 19.83], [-3.35, -3.04, 19.83], [-2.88, -5.54, 19.83], [-0.96, -3.88, 19.83], [0.0, -2.77, 20.85], [-4.8, -2.77, 20.82], [-3.85, -6.72, 21.91], [-4.28, -4.14, 21.87], [-8.62, -1.65, 21.96], [-1.45, -2.52, 21.93], [0.48, -4.15, 21.96], [-1.47, -5.79, 21.89], [-4.7, -5.51, 22.91], [-2.45, -1.42, 22.92], [-5.65, -4.38, 24.03], [-5.29, -6.84, 24.08], [-3.26, -5.27, 23.9], [-0.93, -4.5, 24.07], [-2.99, -2.78, 23.98], [-0.95, -1.17, 23.98], [-7.17, -4.15, 24.8], [-2.35, -4.04, 25.08], [-3.29, -4.74, 26.27], [-7.11, -4.11, 26.42], [-1.38, -3.0, 25.99], [-2.36, -6.9, 6.9], [1.33, -8.23, 7.5], [2.72, -6.01, 7.11], [-2.38, -6.89, 8.51], [2.22, -7.05, 8.29], [0.88, -6.62, 9.4], [2.95, -8.28, 9.43], [-3.86, -1.64, 9.46], [-6.3, -2.5, 9.32], [-6.73, -0.06, 9.31], [3.28, -5.86, 9.49], [0.04, -5.49, 10.47], [-7.27, -1.41, 10.44], [-3.35, -0.26, 11.51], [-0.5, -6.91, 11.48], [1.46, -5.27, 11.52], [-8.13, -0.23, 11.49], [-7.67, -2.78, 11.52], [-5.78, -1.11, 11.45], [-0.01, -8.3, 12.53], [-7.18, -4.15, 12.56], [3.35, -8.03, 13.59], [2.88, -5.54, 13.59], [0.96, -7.19, 13.59], [-1.44, -8.03, 13.59], [-4.31, -1.38, 13.59], [-6.24, -3.04, 13.59], [2.4, -6.92, 14.63], [-2.4, -6.92, 14.63], [1.44, -5.81, 15.67], [-2.88, -0.0, 15.67], [3.84, -6.65, 15.67], [-5.75, -1.66, 15.67], [-7.68, -0.0, 15.67], [-0.96, -6.65, 15.67], [-0.0, -5.54, 16.71], [-7.19, -1.38, 16.71], [-8.63, -1.11, 17.75], [-6.71, -2.77, 17.75], [-1.44, -0.27, 17.75], [-3.84, -1.11, 17.75], [0.48, -6.92, 17.75], [-6.24, -0.27, 17.75], [2.4, -4.15, 18.79], [-4.8, -0.0, 18.79], [3.84, -7.19, 19.83], [1.91, -5.54, 19.83], [-3.35, -8.03, 19.83], [-0.96, -7.19, 19.83], [-5.28, -1.38, 19.83], [1.44, -8.03, 19.83], [2.4, -6.92, 20.85], [-2.4, -6.92, 20.82], [-6.25, -2.56, 21.91], [-1.89, -8.3, 21.87], [-6.22, -5.81, 21.96], [0.96, -6.66, 21.94], [2.88, -8.3, 21.95], [-3.87, -1.64, 21.88], [-7.1, -1.36, 22.9], [-0.05, -5.57, 22.93], [-8.04, -0.23, 24.04], [-7.69, -2.67, 24.08], [-5.65, -1.11, 23.87], [-3.3, -0.34, 24.06], [-0.59, -6.94, 23.99], [1.44, -5.3, 24.01], [-9.58, -0.01, 24.79], [0.06, -8.22, 25.07], [-5.61, -0.71, 26.25], [-9.57, -0.01, 26.41], [1.0, -7.16, 26.0], [3.2, -6.23, 50.7], [3.2, -8.08, 49.14], [3.2, -6.23, 47.59], [3.2, -8.08, 44.54], [3.2, -6.24, 42.98], [3.2, -8.08, 41.43], [3.21, -6.22, 38.32], [3.21, -8.06, 36.77], [3.21, -6.22, 35.21], [3.21, -8.06, 32.14], [3.2, -6.22, 30.59], [3.2, -8.06, 29.04], [-3.19, -0.7, 50.7], [-3.19, -2.54, 49.14], [-3.19, -0.7, 47.59], [-3.19, -2.55, 44.54], [-3.19, -0.7, 42.98], [-3.19, -2.55, 41.43], [-3.18, -0.68, 38.32], [-3.18, -2.53, 36.77], [-3.18, -0.68, 35.21], [-3.19, -2.53, 32.14], [-3.19, -0.68, 30.59], [-3.19, -2.52, 29.03], [-4.79, -3.46, 50.7], [-4.79, -5.31, 49.14], [-4.79, -3.46, 47.59], [-4.79, -5.31, 44.54], [-4.79, -3.47, 42.98], [-4.79, -5.31, 41.43], [-4.78, -3.45, 38.32], [-4.78, -5.3, 36.77], [-4.78, -3.45, 35.21], [-4.78, -5.29, 32.14], [-4.79, -3.44, 30.58], [-4.79, -5.29, 29.03], [0.0, -6.23, 50.7], [0.0, -8.08, 49.14], [0.0, -6.23, 47.59], [0.01, -8.08, 44.54], [0.01, -6.24, 42.98], [0.01, -8.08, 41.43], [0.02, -6.22, 38.32], [0.02, -8.06, 36.77], [0.02, -6.22, 35.21], [0.01, -8.06, 32.15], [0.01, -6.22, 30.6], [0.01, -8.05, 29.04], [-6.39, -0.7, 50.7], [-6.39, -2.54, 49.14], [-6.39, -0.7, 47.59], [-6.39, -2.55, 44.54], [-6.39, -0.7, 42.98], [-6.39, -2.55, 41.43], [-6.38, -0.68, 38.32], [-6.38, -2.53, 36.77], [-6.38, -0.68, 35.21], [-6.38, -2.52, 32.14], [-6.38, -0.68, 30.59], [-6.38, -2.52, 29.03], [1.6, -3.46, 50.7], [1.6, -5.31, 49.14], [1.6, -3.46, 47.59], [1.6, -5.31, 44.54], [1.6, -3.47, 42.98], [1.6, -5.31, 41.43], [1.61, -3.45, 38.32], [1.62, -5.3, 36.77], [1.62, -3.45, 35.21], [1.61, -5.29, 32.14], [1.61, -3.45, 30.59], [1.6, -5.3, 29.04], [-3.19, -6.23, 50.7], [-3.19, -8.08, 49.14], [-3.19, -6.23, 47.59], [-3.19, -8.08, 44.54], [-3.19, -6.24, 42.98], [-3.19, -8.08, 41.43], [-3.18, -6.22, 38.32], [-3.18, -8.06, 36.77], [-3.18, -6.22, 35.21], [-3.19, -8.06, 32.14], [-3.19, -6.21, 30.58], [-3.18, -8.06, 29.04], [0.0, -0.7, 50.7], [0.0, -2.54, 49.14], [0.0, -0.7, 47.59], [0.01, -2.55, 44.54], [0.01, -0.7, 42.98], [0.01, -2.55, 41.43], [0.02, -0.68, 38.32], [0.02, -2.53, 36.77], [0.02, -0.68, 35.21], [0.01, -2.52, 32.13], [0.01, -0.68, 30.58], [0.02, -2.52, 29.03], [-1.59, -3.46, 50.7], [-1.59, -5.31, 49.14], [-1.6, -3.46, 47.59], [-1.59, -5.31, 44.54], [-1.59, -3.47, 42.98], [-1.59, -5.31, 41.43], [-1.58, -3.45, 38.32], [-1.58, -5.3, 36.77], [-1.58, -3.45, 35.21], [-1.59, -5.28, 32.13], [-1.59, -3.44, 30.58], [-1.58, -5.29, 29.03]], "relaxed_positions_A": [[-4.76, -2.75, 6.9], [-1.06, -4.08, 7.5], [0.32, -1.86, 7.11], [-4.78, -2.74, 8.51], [-0.17, -2.9, 8.29], [-1.51, -2.47, 9.4], [0.56, -4.13, 9.43], [-1.46, -5.79, 9.46], [-3.9, -6.66, 9.32], [-4.33, -4.22, 9.31], [0.88, -1.7, 9.49], [-2.36, -1.34, 10.47], [-4.87, -5.57, 10.44], [-0.95, -4.41, 11.51], [-2.9, -2.76, 11.48], [-0.93, -1.12, 11.52], [-5.74, -4.39, 11.49], [-5.27, -6.93, 11.52], [-3.38, -5.26, 11.45], [-2.41, -4.15, 12.53], [-9.58, -0.0, 12.56], [0.96, -3.88, 13.59], [0.48, -1.38, 13.59], [-1.44, -3.04, 13.59], [-3.84, -3.88, 13.59], [-1.91, -5.54, 13.59], [-3.84, -7.19, 13.59], [0.0, -2.77, 14.63], [-4.8, -2.77, 14.63], [-0.96, -1.66, 15.67], [-0.48, -4.15, 15.67], [1.44, -2.5, 15.67], [-3.35, -5.81, 15.67], [-5.28, -4.15, 15.67], [-3.35, -2.5, 15.67], [-2.4, -1.38, 16.71], [-4.8, -5.54, 16.71], [-6.24, -5.26, 17.75], [-4.31, -6.92, 17.75], [0.96, -4.43, 17.75], [-1.44, -5.26, 17.75], [-1.91, -2.77, 17.75], [-3.84, -4.43, 17.75], [0.0, 0.0, 18.79], [-2.4, -4.15, 18.79], [1.44, -3.04, 19.83], [-0.48, -1.38, 19.83], [-5.75, -3.88, 19.83], [-3.35, -3.04, 19.83], [-2.88, -5.54, 19.83], [-0.96, -3.88, 19.83], [0.0, -2.76, 20.88], [-4.8, -2.77, 20.85], [-3.85, -6.7, 21.9], [-4.3, -4.16, 21.88], [-8.61, -1.66, 21.95], [-1.45, -2.49, 21.91], [0.48, -4.15, 21.94], [-1.46, -5.79, 21.87], [-4.7, -5.52, 22.95], [-2.46, -1.41, 22.95], [-5.67, -4.41, 24.04], [-5.26, -6.87, 24.08], [-3.24, -5.28, 23.88], [-0.93, -4.5, 24.05], [-2.98, -2.79, 23.95], [-0.96, -1.14, 23.97], [-7.17, -4.17, 24.85], [-2.32, -3.99, 25.11], [-3.38, -4.6, 26.22], [-7.12, -4.12, 26.46], [-1.3, -2.94, 25.91], [-2.36, -6.9, 6.9], [1.33, -8.23, 7.5], [2.72, -6.01, 7.11], [-2.38, -6.89, 8.51], [2.22, -7.05, 8.29], [0.88, -6.62, 9.4], [2.95, -8.28, 9.43], [-3.86, -1.64, 9.46], [-6.3, -2.5, 9.32], [-6.73, -0.06, 9.31], [3.28, -5.86, 9.49], [0.04, -5.49, 10.47], [-7.27, -1.41, 10.44], [-3.35, -0.26, 11.51], [-0.5, -6.91, 11.48], [1.46, -5.27, 11.52], [-8.13, -0.23, 11.49], [-7.67, -2.78, 11.52], [-5.78, -1.11, 11.45], [-0.01, -8.3, 12.53], [-7.18, -4.15, 12.56], [3.35, -8.03, 13.59], [2.88, -5.54, 13.59], [0.96, -7.19, 13.59], [-1.44, -8.03, 13.59], [-4.31, -1.38, 13.59], [-6.24, -3.04, 13.59], [2.4, -6.92, 14.63], [-2.4, -6.92, 14.63], [1.44, -5.81, 15.67], [-2.88, 0.0, 15.67], [3.84, -6.65, 15.67], [-5.75, -1.66, 15.67], [-7.68, 0.0, 15.67], [-0.96, -6.65, 15.67], [0.0, -5.54, 16.71], [-7.19, -1.38, 16.71], [-8.63, -1.11, 17.75], [-6.71, -2.77, 17.75], [-1.44, -0.27, 17.75], [-3.84, -1.11, 17.75], [0.48, -6.92, 17.75], [-6.24, -0.27, 17.75], [2.4, -4.15, 18.79], [-4.8, 0.0, 18.79], [3.84, -7.19, 19.83], [1.91, -5.54, 19.83], [-3.35, -8.03, 19.83], [-0.96, -7.19, 19.83], [-5.28, -1.38, 19.83], [1.44, -8.03, 19.83], [2.4, -6.92, 20.88], [-2.4, -6.92, 20.85], [-6.26, -2.55, 21.89], [-1.91, -8.31, 21.87], [-6.21, -5.82, 21.96], [0.96, -6.64, 21.92], [2.87, -8.3, 21.94], [-3.86, -1.64, 21.87], [-7.1, -1.37, 22.95], [-0.06, -5.56, 22.95], [-8.06, -0.26, 24.04], [-7.66, -2.72, 24.07], [-5.63, -1.13, 23.86], [-3.34, -0.34, 24.06], [-0.59, -6.94, 23.94], [1.44, -5.29, 23.99], [-9.57, -0.04, 24.85], [0.05, -8.15, 25.1], [-5.82, -0.48, 26.18], [-9.57, -0.04, 26.46], [1.05, -7.11, 25.93], [3.2, -6.23, 50.78], [3.2, -8.08, 49.22], [3.2, -6.23, 47.67], [3.2, -8.08, 44.62], [3.2, -6.23, 43.06], [3.2, -8.08, 41.51], [3.21, -6.21, 38.4], [3.21, -8.06, 36.85], [3.21, -6.21, 35.29], [3.21, -8.06, 32.17], [3.2, -6.21, 30.62], [3.2, -8.06, 29.07], [-3.2, -0.69, 50.78], [-3.2, -2.54, 49.22], [-3.2, -0.69, 47.67], [-3.19, -2.54, 44.62], [-3.19, -0.7, 43.06], [-3.19, -2.54, 41.51], [-3.18, -0.68, 38.4], [-3.18, -2.52, 36.85], [-3.18, -0.68, 35.29], [-3.18, -2.53, 32.17], [-3.19, -0.68, 30.62], [-3.19, -2.52, 29.06], [-4.79, -3.46, 50.78], [-4.79, -5.31, 49.22], [-4.8, -3.46, 47.67], [-4.79, -5.31, 44.62], [-4.79, -3.46, 43.06], [-4.79, -5.31, 41.51], [-4.78, -3.44, 38.4], [-4.78, -5.29, 36.85], [-4.78, -3.44, 35.29], [-4.78, -5.29, 32.17], [-4.79, -3.45, 30.61], [-4.79, -5.3, 29.06], [0.0, -6.23, 50.78], [0.0, -8.08, 49.22], [0.0, -6.23, 47.67], [0.0, -8.08, 44.62], [0.0, -6.23, 43.06], [0.0, -8.08, 41.51], [0.01, -6.21, 38.4], [0.01, -8.06, 36.85], [0.01, -6.21, 35.29], [0.01, -8.06, 32.18], [0.01, -6.21, 30.63], [0.01, -8.06, 29.08], [-6.39, -0.69, 50.78], [-6.39, -2.54, 49.22], [-6.39, -0.69, 47.67], [-6.39, -2.54, 44.62], [-6.39, -0.7, 43.06], [-6.39, -2.54, 41.51], [-6.38, -0.68, 38.4], [-6.38, -2.52, 36.85], [-6.38, -0.68, 35.29], [-6.38, -2.53, 32.17], [-6.38, -0.68, 30.62], [-6.38, -2.51, 29.07], [1.6, -3.46, 50.78], [1.6, -5.31, 49.22], [1.6, -3.46, 47.67], [1.6, -5.31, 44.62], [1.6, -3.46, 43.06], [1.6, -5.31, 41.51], [1.61, -3.44, 38.4], [1.61, -5.29, 36.85], [1.61, -3.44, 35.29], [1.61, -5.29, 32.18], [1.61, -3.45, 30.62], [1.6, -5.3, 29.08], [-3.2, -6.23, 50.78], [-3.2, -8.08, 49.22], [-3.2, -6.23, 47.67], [-3.19, -8.08, 44.62], [-3.19, -6.23, 43.06], [-3.19, -8.08, 41.51], [-3.18, -6.21, 38.4], [-3.18, -8.06, 36.85], [-3.18, -6.21, 35.29], [-3.19, -8.06, 32.17], [-3.19, -6.21, 30.61], [-3.18, -8.06, 29.07], [0.0, -0.69, 50.78], [0.0, -2.54, 49.22], [0.0, -0.69, 47.67], [0.0, -2.54, 44.62], [0.0, -0.7, 43.06], [0.0, -2.54, 41.51], [0.01, -0.68, 38.4], [0.01, -2.52, 36.85], [0.01, -0.68, 35.29], [0.01, -2.52, 32.16], [0.01, -0.68, 30.61], [0.02, -2.52, 29.05], [-1.6, -3.46, 50.78], [-1.6, -5.31, 49.22], [-1.6, -3.46, 47.67], [-1.59, -5.31, 44.62], [-1.6, -3.46, 43.06], [-1.6, -5.31, 41.51], [-1.59, -3.44, 38.4], [-1.58, -5.29, 36.85], [-1.58, -3.44, 35.29], [-1.59, -5.28, 32.17], [-1.59, -3.44, 30.61], [-1.58, -5.29, 29.06]], "largest_force_eV_per_A": 0.052}, "notes_on_the_results": {"warnings": ["AlF₃'s bare levels, and so the dipole, are those of its partly filled plane, and may be far from a real surface's. So may the line-up, where the crystals hardly bond.", "The joined cell has rearranged, moving an atom of F in AlF₃ by 1.8 Å, and another search could end elsewhere.", "Alone, the slab of AlF₃ has rearranged, moving an atom of F by 1.7 Å, much as in the joined cell. Its bare levels are that slab's, and the work is measured against it."]}, "run_times": ["structure search with the learned potential PET-MAD and D3 (252 atoms): 1,256 s on 16 vCPUs (AMD EPYC).", "r²SCAN+rVV10 potentials and edges of a bulk crystal in our DFT code, 2 runs (6 to 8 atoms): 7 to 9 s each on 16 vCPUs (AMD EPYC).", "HSE06 band edges of a bulk crystal in our DFT code, 2 runs (6 to 8 atoms): 10 s each on 16 vCPUs (AMD EPYC, Intel Xeon).", "r²SCAN+rVV10 relaxation of a slab in our DFT code, 5 runs (108 to 252 atoms): 74 to 1,053 s each on 16 vCPUs (AMD EPYC, Intel Xeon).", "r²SCAN+rVV10 single point of a slab in our DFT code, 2 runs (252 atoms): 326 to 345 s each on 60 vCPUs (Intel Xeon).", "r²SCAN+rVV10 single point of a slab in our DFT code, 3 runs (108 to 144 atoms): 122 to 228 s each on 16 vCPUs (Intel Xeon)."]}